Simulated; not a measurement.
{"property": "local vibrational modes of a defect", "host": "zinc-blende CdTe", "formula": "CdTe", "defect": "Cl on a site of Te paired with In on a site of Cd", "symbol": "Cl_Te–In_Cd", "charge": "0", "space_group_of_the_host": "F-43m", "series": ["Local modes of Cl on a site of Te paired with another defect, in zinc-blende CdTe", "Local modes of Cl_Te–In_Cd in zinc-blende CdTe, by charge", "Local modes of Cl_Te–In_Cd(0) across hosts"], "method": "Every value is calculated by DFT, and not measured, in the plane-wave PAW program VASP 6.6.1, and is in the meta-GGA r²SCAN unless it's under another method's name. The cell has 64 sites, on the lattice of r²SCAN in our DFT code, with a shifted 2×2×2 k-mesh, a cutoff of 500 eV and the PAW files Cd_GW, Cl_GW, In_d and Te_GW. Each run began with a rough one in PBEsol. The form and spin that it starts from were the lowest at this charge in HSE06, in a search of many sites, shapes and spins in our DFT code, on an earlier build, in which this charge is stable for some Fermi levels. That leaves out states whose carrier spreads into the host's bands. Such a search misses a lower form in about 4% of cases. r²SCAN relaxed that start, and moved the light atom (Cl#1) by ±0.02 Å along three axes. The other force constants began as the perfect supercell's in r²SCAN, with guessed springs for new bonds. Those that a local mode needs were then calculated, by further moves along it, until at least 95% of it lay along calculated moves. That analysis is by our own code. To compare methods, r²SCAN, the screened hybrid HSE06 and the GGAs PBEsol and RPBE were each set to relax the defect in a cell of 64 sites with one k-point, and to move it there along the highest of those modes, up to three (only the highest of a degenerate set), allowing for a small change in their shape. All keep that one lattice. Each method's own would change its values. There is no dispersion term, spin–orbit coupling, temperature or zero-point expansion of the lattice.", "lab_check": "For modes of heavier atoms, r²SCAN passed a check against 45 measured lines in semiconductors, with none in an oxide. It found no mode for one. Its harmonic values of the rest were 2.0% off on average and 9% at worst, and its changes between defects in one host were 8% off, with the right sign in 269 of the 270 that were over 3%. HSE06 was about 2% off, and PBEsol and RPBE 3 to 4% too low. Over both H and heavier atoms, 45 isotope shifts were 4.6% off. Most of the measured lines were read in abstracts, reviews and tables, and no mode in a gap of the host's bands was among them.", "known_error": "No larger cell was tried in this host. In silicon, a cell of this size with this k-mesh mostly gave wavenumbers up to 3% lower than one of 216 sites, and another structure for H beside Pt or Ag. Harder PAW files at 950 eV changed 115 defects' modes by 0.5% on average and 7% at most. Moving every atom changed three defects' by at most 0.2%. A mode near a band's edge can count as local in one cell and not in another, and one can be missed if it's weakly localised, above all in a gap, or if it lies mostly on a displaced neighbour. Under 1,000 cm⁻¹ HSE06's values, which come from its forces, are now and then rough. ", "definitions": "A local mode here lies outside the perfect crystal's phonon bands (over 1% above their top, or in a gap and 2.5% clear of them), and has at least 30% of its kinetic energy on the light atoms and their neighbours. The defect's other atoms may have modes of their own, which are given apart, and only where they were calculated and lie over 2% above the bands. The point group is that of the atoms within about 3 Å of the defect, to 0.05 Å. Modes that it makes degenerate are given as one, at their mean, since the cell's shape and its k-points can split them, and can lower the point group too. Wavenumbers are harmonic unless they're called anharmonic, and are for each element's commonest isotope. Whether a mode shows in infrared absorption or Raman scattering isn't calculated. A light atom's force constants and own wavenumbers are with every other atom held, along its three principal axes, and aren't lines of a spectrum. Its quartiles are those of the wavenumbers among which its kinetic energy along that axis is shared once all atoms move. Inside the host's bands these are rough, since they rest mostly on the perfect crystal's force constants, and are no sharp lines. A small v is a vacancy.", "structure_in_r²SCAN": {"shape": "One Cl lies between the sites, with 3 Cd at 2.75 Å and 1 In at 3.30 Å. One In lies 0.67 Å from a 4-fold site of Cd, with 3 Te at 3.10 Å and 1 Cl at 3.30 Å. A 4-fold site of Te is empty, 1.13 Å from the Cl and 2.17 Å from the In. Those two atoms are 3.30 Å apart.", "point_group": "C3v", "atoms_Å": {"Cl#1": "0.000 0.000 0.000", "Cd#2": "1.104 -2.263 1.104", "Cd#3": "-2.264 1.105 1.105", "Cd#4": "1.105 1.106 -2.264", "In#5": "-1.906 -1.906 -1.906", "Te#6": "-0.609 2.701 2.701", "Te#7": "2.700 -0.608 2.701", "Te#8": "2.700 2.701 -0.608"}, "largest_force_left_eV/Å": 0.006}, "electrons_in_r²SCAN": {"net_spin_μB": 0, "least_gap_within_one_spin_at_the_k_point_eV": 1.51, "energies_of_other_net_spins_above_it_unrelaxed_with_64_sites_and_one_k_point_eV": {"2 μB": 1.57}}, "top_of_the_host's_phonon_bands_in_r²SCAN": "158 cm⁻¹, from the force constants of a perfect cell of 216 sites. Those lack the long-range field of the longest longitudinal optical waves, which may lie higher, or in a gap. Without that field a gap among the optical bands can also close, and a mode in it then isn't listed.", "local_modes": [{"r²SCAN_wavenumber_cm⁻¹": 161, "degeneracy": 2, "split_in_this_cell_into_cm⁻¹": [161, 161], "lies": "2% above the host's phonon bands, but so near them that the longest longitudinal optical waves, which the cell lacks, may reach it", "shares_of_its_kinetic_energy": {"Cl#1": 0.21, "Te#8": 0.11, "Te#6": 0.1, "Te#7": 0.1, "Cd#2": 0.1, "Cd#4": 0.1, "Cd#3": 0.1}, "isotopes_in_r²SCAN": [{"change": "³⁷Cl in place of ³⁵Cl at Cl#1", "wavenumber_cm⁻¹": 160, "shift_cm⁻¹": -0.8}], "by_method_with_64_sites_and_one_k_point_cm⁻¹": {"r²SCAN": 161, "HSE06": 160, "PBEsol": 154, "RPBE": 160}, "methods'_range_as_%_of_their_mean": 4.6}], "light_atoms_in_r²SCAN": [{"atom": "Cl#1", "neighbours_Å": {"Cd#2": 2.749, "Cd#3": 2.751, "Cd#4": 2.752, "In#5": 3.302}, "principal_axes": [{"axis": "0.52 -0.80 0.29", "force_constant_eV/Å²": 2.35, "own_wavenumber_cm⁻¹": 135, "quartiles_cm⁻¹": [120, 130, 150]}, {"axis": "0.63 0.13 -0.76", "force_constant_eV/Å²": 2.33, "own_wavenumber_cm⁻¹": 134, "quartiles_cm⁻¹": [120, 130, 150]}, {"axis": "0.58 0.58 0.58", "force_constant_eV/Å²": 1.81, "own_wavenumber_cm⁻¹": 119, "quartiles_cm⁻¹": [120, 120, 120]}]}], "bonds_by_method_with_64_sites_and_one_k_point_Å": {"mean from Cl#1 to Cd#2, Cd#3 and Cd#4": {"r²SCAN": 2.752, "HSE06": 2.765, "PBEsol": 2.769, "RPBE": 2.786}}, "host_crystal": {"primitive_cell_Å": ["3.2787 -3.2787 0.0000", "-3.2787 0.0000 -3.2787", "3.2787 3.2787 0.0000"], "supercell_matrices": {"64 sites": [[-2, -4, -2], [-2, 0, 2], [-2, 0, -2]]}}, "run_times": ["r²SCAN relaxation, force constants and local modes, in VASP, in the small cell, on a 2×2×2 k-mesh (64 atoms): 6,967 s on 32 vCPUs (AMD EPYC).", "r²SCAN relaxation and displacements, in VASP, in the small cell (64 atoms): 686 s on 32 vCPUs (AMD EPYC).", "HSE06 relaxation and displacements, in VASP, in the small cell (64 atoms): 2,496 s on 32 vCPUs (Intel Xeon).", "PBEsol relaxation and displacements, in VASP, in the small cell (64 atoms): 442 s on 32 vCPUs (AMD EPYC).", "RPBE relaxation and displacements, in VASP, in the small cell (64 atoms): 533 s on 32 vCPUs (AMD EPYC).", "r²SCAN single point at another spin, in VASP, in the small cell (64 atoms): 210 s on 32 vCPUs (AMD EPYC)."]}